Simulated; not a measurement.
{"formula": "Rb3OsO5", "space_group": "Cmcm", "property": "magnetic ordering temperature, exchange couplings and magnons", "method": {"name": "r²SCAN fit to collinear orders' energies, with a classical Monte Carlo", "program": "The DFT code and UppASD 6.0.2", "known_error": "On insulators in our tests, it came within a quarter of the measured ordering temperature for 8 of 17, and was mostly too high."}, "notes": ["These values belong to the calculated collinear order, which may well not be the real one, and another order would have others.", "The couplings are from the energies of collinear orders, with the relaxed crystal held. 15 runs were made, in cells of up to 36 atoms. The k-meshes have 30 to 60 points.", "The Curie–Weiss temperature is much rougher than an ordering temperature, and can have the wrong sign where couplings compete.", "A coupling's neighbours are the number of such pairs that an atom of its first site has, on average.", "With the same couplings, quantum spins S would have mean-field and Curie–Weiss temperatures (S + 1)/S times as large as these classical ones.", "The values leave out spin–orbit coupling.", "The remaining notes are on the crystal's structure and ground state.", "The magnetic orders were compared without spin–orbit coupling, which is strong on Os, and can change which is lowest.", "r²SCAN can choose the wrong magnetic order, or give one to a crystal that really has none."], "caution": "Some of these results are doubtful; see the notes after them.", "structure": {"cell": {"a": 9.358, "b": 8.415, "c": 8.68}, "sites": [["Rb", "4c", 0, 0.198, 0.25], ["Rb", "8e", 0.2703, 0, 0], ["Os", "4c", 0, 0.742, 0.25], ["O", "4c", 0, 0.5262, 0.25], ["O", "8f", 0, 0.1617, 0.5679], ["O", "8g", 0.2004, 0.7388, 0.25]], "relaxed_in": "r²SCAN", "starting_structure": "a guess, made by putting other elements into another crystal's structure, and relaxing or resizing it with learned potentials"}, "values": {"neel_temperature_K": null, "mean_field_temperature_K": null, "curie_weiss_temperature_K": -13, "model_keeps_the_order": null, "magnon_bandwidth_meV": null, "mean_spins_with_what_they_induce_μB": {"Os": 1.0}, "chief_couplings": [{"pair": "Os–Os", "distance_Å": 5.95, "neighbours": 2, "spins": "opposed", "J_meV": -0.79}, {"pair": "Os–Os", "distance_Å": 6.14, "neighbours": 2, "spins": "opposed", "J_meV": 0.19}, {"pair": "Os–Os", "distance_Å": 6.29, "neighbours": 4, "spins": "opposed", "J_meV": -0.47}, {"pair": "Os–Os", "distance_Å": 6.38, "neighbours": 4, "spins": "parallel", "J_meV": -0.03}, {"pair": "Os–Os", "distance_Å": 8.42, "neighbours": 2, "spins": "parallel", "J_meV": -0.07}]}, "ground_state": {"method": "r²SCAN", "program": "dft", "energy_above_hull_meV_per_atom": 0, "magnetic_order": "antiferromagnetic"}, "notes_on_the_results": {"notes": ["They are fitted to E = −Σ J e·e over pairs of unit vectors, so a positive J favours parallel spins. There are 6 couplings, out to 8.7 Å, which take in those of longer bonds. Of the couplings, 1 is too small to tell from none, and taken as none. The fit misses the energies by 0.03 meV per spin, where those energies span 3.1 meV per spin.", "All of one atom's couplings add up to: Os +2.81 meV. In such a sum each counts as positive where it favours this order. In the model, parallel spins lie 3.1 meV per spin above this order, with the structure held.", "Cooled in UppASD, the model ends in a spiral or canted state, 0.05 meV per spin below this order. That gain is 3.2% of the cooled state's energy. In that state the Os–Os pairs at 6.14 Å that are opposed in this order have a mean cosine of 0.00, and the Os–Os pairs at 6.29 Å that are opposed in this order have a mean cosine of −0.81. The gain is under twice what the fit misses its own energies by, so it doesn't show which state is really lower.", "In a classical Monte Carlo (UppASD) the cooled state orders at 6.4 K, against 11 K in mean field. Since that state isn't the collinear order that was calculated, neither of its temperatures is given as a value.", "The remaining notes are on the crystal's structure and ground state.", "The ground state's band edges weren't searched for again with spin–orbit coupling, so its gap with that may be too wide.", "Without a U, the gap in r²SCAN of a compound with moments on an open d shell can be several times too narrow."]}, "run_times": {"this_property": ["r²SCAN single point, 13 runs (36 atoms, spin-polarised): from 11 s (36 k-points) to 35 s (30 k-points) on 16 vCPUs (Intel Xeon), summing to 4.7 min.", "r²SCAN single point, 2 runs (18 atoms, 60 k-points, spin-polarised): 36 to 52 s each on 4 vCPUs (Intel Xeon).", "UppASD, classical Heisenberg Monte Carlo temperature scan with the model's ground state (4 spins and 28 couplings per cell, supercells of some thousands of spins): 26 s on 16 vCPUs (Intel Xeon).", "Together these used 89 vCPU-minutes."]}}